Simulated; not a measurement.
{"subject": "Segregation of Ge to the (10-12)[1-210] symmetric tilt boundary of Ru (hcp)", "series": ["Guests at the (10-12)[1-210] symmetric tilt boundary of Ru (hcp), in which the guest changes", "Ge at the grain boundaries of Ru (hcp), in which the boundary changes", "Ge at the (10-12)[1-210] symmetric tilt boundary of hcp metals, in which the host changes"], "method": "Plane-wave PAW r²SCAN in our DFT code, at a cutoff of 450 eV, with no spin–orbit coupling, zero-point energy or entropy. The periodic cell has 128 sites and one guest for every 0.69 nm² of the boundary, 8.3 Å from its images. Its size is fixed, and its second boundary, whose atoms are held, is 12.7 Å away. The learned potential PET-MAD proposed forms at the boundary from 21 starts. r²SCAN relaxed 6 of those forms, mostly the likeliest to be lowest. The perfect crystal, in a cell of 96 sites, was searched likewise. The starts had the guest both on sites and in holes, and an atom that it replaces goes to the perfect crystal. A guest beside a vacancy wasn't tried, and a large one may lie lower there. Relaxations ran to 0.015 eV/Å, looser than the program's default, on 6 k-points with a Gaussian smearing of 0.25 eV. Each energy is a single point on 36 k-points, at a smearing of 0.15 eV, with a search for lower electronic states, extrapolated to no smearing. In those the program solves a few k-points and interpolates to the rest, which isn't its default, and the search's trials take a coarser mesh. The other cells' meshes are about as dense. The other methods are such single points on r²SCAN's lowest structures, scaled to their own volume of Ru: PBEsol (360 eV, lengths × 0.9954) and RPBE (360 eV, lengths × 1.0116). Neighbours are an element's atoms up to 1.25 times as far as its nearest. A segregation energy is a form's energy less that of the guest's lowest form in the perfect crystal, so a negative one means that the boundary binds it. Whether the guest would dissolve or precipitate isn't tested.", "known_errors": "In our tests on 14 cases in metals, twice the area moved the lowest segregation energy by 0.04 eV on average (6% of the mean size, and at most 0.20 eV), and the change in the work of separation by 0.05 eV on average (5% of the mean size, and at most 0.39 eV). Harder searches on other potentials found a form over 0.05 eV lower, in the bulk or at the boundary, in none of 40 random cases, and on the faces in 1 of 40.", "lab_check": "This sort missed its lab check, of segregation energies in metals. Differences between guests' enthalpies in one metal were off by 0.43 eV, or 139% of their measured size. The median of three of our higher-energy boundaries stood for a polycrystal. Ours is the lowest site's energy at 0 K, while a measurement is made hot, and averages over many sites.", "clean_boundary": {"method": "r²SCAN", "crystal": "hcp", "disorientation_deg": 84.59, "energy_J_m2": 0.97, "excess_volume_A": 0.09, "work_of_separation_J_m2": 5.69, "roomiest_hole_radius_A": 1.89, "roomiest_hole_radius_in_the_bulk_A": 1.89, "repeat_in_coincidence_cells": 1, "found_by": "A search of 2,447 trials on interatomic potentials, ranked by the learned PET-MAD, varied the grains' slide, the boundary's number of atoms and its repeat, at the crystal's composition. r²SCAN relaxed the lowest candidates, and this is the lowest of those that ended soundly, or the simplest that ties with it."}, "in_the_perfect_crystal": [{"form": "in place of Ru", "r²SCAN": {"site_without_the_guest": {"neighbours": "12 Ru at a mean 2.67 Å", "Voronoi_volume_A3": 13.5}, "guest_to_neighbours_A": {"Ru": [2.66, 2.66, 2.66, 2.66, 2.66, 2.66, 2.73, 2.73, 2.73, 2.73, 2.73, 2.73]}, "guest_Voronoi_volume_A3": 13.9, "largest_move_of_the_host_A": 0.03, "guest_Bader_charge_e": 0.19}}], "at_the_boundary": [{"form": "in place of Ru, on the plane (the tightest site)", "such_places_per_nm2": 5.84, "r²SCAN": {"site_without_the_guest": {"neighbours": "11 Ru at a mean 2.61 Å", "Voronoi_volume_A3": 12.9}, "guest_to_neighbours_A": {"Ru": [2.54, 2.54, 2.54, 2.54, 2.6, 2.6, 2.6, 2.6, 2.66, 2.78, 2.78]}, "guest_Voronoi_volume_A3": 13.0, "largest_move_of_the_host_A": 0.08, "guest_Bader_charge_e": 0.21, "segregation_energy_eV": -0.83}}, {"form": "in place of Ru, 1.9 Å from the plane", "such_places_per_nm2": 11.68, "r²SCAN": {"site_without_the_guest": {"neighbours": "12 Ru at a mean 2.69 Å", "Voronoi_volume_A3": 13.6}, "guest_to_neighbours_A": {"Ru": [2.53, 2.54, 2.58, 2.58, 2.58, 2.68, 2.68, 2.72, 2.72, 2.9, 3.05, 3.05]}, "guest_Voronoi_volume_A3": 13.9, "largest_move_of_the_host_A": 0.1, "guest_Bader_charge_e": 0.2, "segregation_energy_eV": -0.34}}, {"form": "in place of Ru, 2.9 Å from the plane", "such_places_per_nm2": 11.68, "r²SCAN": {"site_without_the_guest": {"neighbours": "12 Ru at a mean 2.68 Å", "Voronoi_volume_A3": 13.6}, "guest_to_neighbours_A": {"Ru": [2.58, 2.59, 2.63, 2.64, 2.65, 2.66, 2.66, 2.75, 2.75, 2.77, 2.77, 3.1]}, "guest_Voronoi_volume_A3": 13.9, "largest_move_of_the_host_A": 0.15, "guest_Bader_charge_e": 0.18, "segregation_energy_eV": -0.3}}, {"form": "in place of Ru, 1.3 Å from the plane", "such_places_per_nm2": 11.68, "r²SCAN": {"site_without_the_guest": {"neighbours": "12 Ru at a mean 2.68 Å", "Voronoi_volume_A3": 13.6}, "guest_to_neighbours_A": {"Ru": [2.6, 2.6, 2.66, 2.66, 2.67, 2.69, 2.69, 2.74, 2.74, 2.76, 2.76, 2.95]}, "guest_Voronoi_volume_A3": 14.0, "largest_move_of_the_host_A": 0.1, "guest_Bader_charge_e": 0.18, "segregation_energy_eV": -0.21}}, {"form": "in place of Ru, 3.4 Å from the plane", "such_places_per_nm2": 11.68, "r²SCAN": {"site_without_the_guest": {"neighbours": "12 Ru at a mean 2.68 Å", "Voronoi_volume_A3": 13.6}, "guest_to_neighbours_A": {"Ru": [2.63, 2.67, 2.68, 2.68, 2.69, 2.69, 2.72, 2.73, 2.74, 2.74, 2.74, 2.75]}, "guest_Voronoi_volume_A3": 14.0, "largest_move_of_the_host_A": 0.06, "guest_Bader_charge_e": 0.19, "segregation_energy_eV": -0.08}}, {"form": "in place of Ru, on the plane (the roomiest site)", "such_places_per_nm2": 5.84, "r²SCAN": {"site_without_the_guest": {"neighbours": "13 Ru at a mean 2.79 Å", "Voronoi_volume_A3": 14.8}, "guest_to_neighbours_A": {"Ru": [2.58, 2.67, 2.67, 2.69, 2.69, 2.7, 2.7, 2.98, 2.98, 2.99, 2.99, 2.99, 2.99]}, "guest_Voronoi_volume_A3": 15.1, "largest_move_of_the_host_A": 0.07, "guest_Bader_charge_e": 0.18, "segregation_energy_eV": 0.0}}], "lowest_form": {"segregation_energy_eV": {"r²SCAN": -0.83, "PBEsol": -0.84, "RPBE": -0.75}, "agreement": "The methods agree on the sign. In r²SCAN, PBEsol and RPBE the boundary binds the guest. They span 0.09 eV, or 11% of the largest.", "second_code": "On the same structures and the relaxations' k-points, VASP's r²SCAN differs from our DFT code's by +0.008 eV, or 1.0% of the value."}, "cohesion": {"method": "The cell is parted at the weakest cut that was found for the clean boundary (others may be as weak) by 13 Å of vacuum, with a dipole correction, and relaxed. The change in the work of separation is the guest's energy on the faces less that in its lowest form at the boundary (Rice and Wang's measure), so a positive one strengthens it and a negative one embrittles it. This is ideal brittle parting, with no plasticity, and it matters only as far as the guest gathers there. r²SCAN relaxed 4 of the potential's forms on the faces.", "lab_check": "This sort passed its lab check, of the sign of a guest's effect on cohesion in metals. Most of those measurements are loose, and the size of the change is unchecked.", "with_the_guest_in_its_lowest_form_on_or_just_under_either_face": {"form": "added, 0.5 Å beyond the outermost plane of a face", "r²SCAN": {"guest_to_neighbours_A": {"Ru": [2.54, 2.54, 2.57, 2.57, 2.62]}, "largest_move_of_the_host_A": 0.08, "guest_Bader_charge_e": 0.07, "change_in_work_function_eV": 0.02, "segregation_energy_eV": -2.31}, "change_in_work_of_separation_eV_per_guest": {"r²SCAN": -1.49, "PBEsol": -1.48, "RPBE": -1.39}, "at_this_coverage": {"r²SCAN": {"J_m2": -0.35, "percent_of_the_clean_work": -6.1}}, "agreement": "The methods agree on the sign. In r²SCAN, PBEsol and RPBE it lowers the work of separation of the boundary. They span 0.10 eV, or 7% of the largest."}, "with_the_guest_left_where_that_cut_finds_it": {"form": "in place of Ru, 0.8 Å beneath the outermost plane of a face, though open to the vacuum", "r²SCAN": {"site_without_the_guest": {"neighbours": "9 Ru at a mean 2.64 Å"}, "guest_to_neighbours_A": {"Ru": [2.59, 2.59, 2.66, 2.7, 2.7, 2.75, 2.75, 2.8, 2.8]}, "largest_move_of_the_host_A": 0.05, "guest_Bader_charge_e": 0.12, "change_in_work_function_eV": -0.09, "segregation_energy_eV": -1.39}, "change_in_work_of_separation_eV_per_guest": {"r²SCAN": -0.56, "PBEsol": -0.57, "RPBE": -0.55}, "at_this_coverage": {"r²SCAN": {"J_m2": -0.13, "percent_of_the_clean_work": -2.3}}, "agreement": "The methods agree on the sign. In r²SCAN, PBEsol and RPBE it lowers the work of this parting, which isn't the easiest. They span 0.02 eV, or 4% of the largest."}}, "structure": {"about": "The lowest form at the boundary, relaxed in r²SCAN, in Å, from the guest outwards. The boundary is normal to z.", "cell": [[5.408, 6.333, 0.0], [-5.408, 6.333, 0.0], [0.0, 0.0, 25.388]], "atoms": "Ge 0.00 0.00 0.00; Ru 1.35 0.94 -1.93; Ru -1.35 0.94 1.93; Ru 1.35 0.94 1.93; Ru -1.35 0.94 -1.93; Ru 1.36 -1.78 -1.32; Ru -1.36 -1.78 -1.32; Ru 1.36 -1.78 1.32; Ru -1.36 -1.79 1.32; Ru 0.00 2.66 0.00; Ru -2.78 0.07 0.00; Ru 2.78 0.07 0.00; Ru 0.00 -0.80 3.42; Ru 0.00 -0.80 -3.43; Ru 0.00 -3.68 0.00; Ru -2.69 2.65 0.00; Ru 2.70 2.65 0.00; Ru 0.00 2.93 -2.90; Ru 0.00 2.93 2.91; Ru 2.70 -0.81 3.43; Ru -2.70 -0.81 3.43; Ru 2.70 -0.82 -3.44; Ru -2.70 -0.82 -3.44; Ru 0.00 -3.38 -2.92; Ru 0.00 -3.38 2.92; Ru 4.06 0.95 -1.96; Ru -4.07 0.95 -1.96; Ru 4.07 0.96 1.96; Ru -4.07 0.96 1.96; Ru -1.35 1.19 4.52; Ru 1.35 1.18 4.52; Ru 1.35 1.19 -4.52; Ru -1.35 1.19 -4.52; Ru -1.35 4.55 1.31; Ru 1.35 4.55 1.31; Ru -1.35 4.55 -1.31; Ru 1.35 4.55 -1.31; Ru 2.71 2.94 -2.90; Ru -2.71 2.94 -2.90; Ru -2.71 2.94 2.90; Ru 2.71 2.94 2.90; Ru 1.35 -2.56 5.02; Ru -1.36 -2.56 5.02; Ru 1.35 -2.56 -5.02; Ru -1.36 -2.56 -5.02; Ru 0.00 -0.55 -6.06; Ru 0.00 -0.55 6.06; Ru 4.05 1.18 4.53; Ru 4.05 1.18 -4.53; Ru -4.06 1.18 -4.53; Ru -4.06 1.18 4.53; Ru 0.00 -6.26 0.00; Ru 1.35 3.77 -5.02; Ru -1.35 3.77 -5.02; Ru 1.35 3.77 5.02; Ru -1.35 3.77 5.02; Ru 0.00 5.52 3.45; Ru 0.00 5.52 -3.45; Ru 2.70 -0.55 -6.07; Ru -2.71 -0.55 -6.07; Ru 2.70 -0.55 6.07; Ru -2.71 -0.55 6.07; Ru 0.00 2.04 6.60; Ru 0.00 2.04 -6.60; Ru 2.70 2.05 6.61; Ru -2.70 2.05 6.61; Ru 2.70 2.05 -6.62; Ru -2.70 2.05 -6.62; Ru 0.00 -4.28 6.62; Ru 0.00 -4.28 -6.62; Ru 1.35 -2.27 -7.67; Ru 1.35 -2.27 7.67; Ru -1.35 -2.27 -7.67; Ru -1.35 -2.27 7.67; Ru 1.35 0.32 -8.16; Ru 1.35 0.32 8.16; Ru -1.35 0.32 8.16; Ru -1.35 0.32 -8.16; Ru 0.00 5.78 -6.07; Ru 0.00 5.78 6.07; Ru 1.35 4.06 7.67; Ru -1.35 4.06 7.67; Ru 1.35 4.06 -7.67; Ru -1.35 4.06 -7.67; Ru 4.05 0.32 -8.16; Ru 4.05 0.32 8.16; Ru -4.06 0.32 8.16; Ru -4.06 0.32 -8.16; Ru 0.00 2.31 -9.25; Ru 0.00 2.31 9.25; Ru 0.00 -1.44 9.77; Ru 0.00 -1.44 -9.77; Ru 2.70 2.31 -9.25; Ru -2.71 2.31 -9.25; Ru 2.70 2.31 9.25; Ru -2.71 2.31 9.25; Ru 0.00 -4.02 -9.25; Ru 0.00 -4.02 9.25; Ru 2.70 -1.44 9.77; Ru -2.71 -1.44 9.77; Ru 2.70 -1.44 -9.77; Ru -2.71 -1.44 -9.77; Ru 1.35 0.55 10.74; Ru 1.35 0.55 -10.74; Ru -1.35 0.55 -10.74; Ru -1.35 0.55 10.74; Ru 0.00 4.89 9.77; Ru 0.00 4.89 -9.77; Ru 4.05 0.55 10.74; Ru 4.05 0.55 -10.74; Ru -4.06 0.55 10.74; Ru -4.06 0.55 -10.74; Ru 1.35 -3.05 11.38; Ru 1.35 -3.05 -11.39; Ru -1.35 -3.05 11.38; Ru -1.35 -3.05 -11.39; Ru 1.35 3.29 11.38; Ru 1.35 3.29 -11.39; Ru -1.35 3.29 11.38; Ru -1.35 3.29 -11.39; Ru 0.00 -1.16 -12.69; Ru 0.00 1.43 -12.69; Ru 2.70 -1.16 -12.69; Ru -2.71 -1.16 -12.69; Ru 2.70 1.43 -12.69; Ru -2.71 1.43 -12.69; Ru 0.00 -4.90 -12.69; Ru 0.00 5.18 -12.69"}, "run_times": ["relaxations with the learned potential PET-MAD, which propose the guest's sites, 3 runs (96 to 128 atoms): 141 to 205 s each on 16 vCPUs (AMD EPYC).", "r²SCAN relaxation in our DFT code, 12 runs (96 to 128 atoms): 79 to 535 s each on 8 vCPUs (AMD EPYC, Intel Xeon).", "r²SCAN single point, with a search for lower electronic states, in our DFT code, 2 runs (96 atoms): 659 to 893 s each on 8 vCPUs (AMD EPYC).", "PBEsol stresses of the perfect crystal, for its lattice, in our DFT code (2 atoms): 13 s on 16 vCPUs (AMD EPYC).", "PBEsol single point, with a search for lower electronic states, in our DFT code, 2 runs (96 atoms): 295 to 774 s each on 8 vCPUs (AMD EPYC, Intel Xeon).", "RPBE stresses of the perfect crystal, for its lattice, in our DFT code (2 atoms): 13 s on 16 vCPUs (AMD EPYC).", "RPBE single point, with a search for lower electronic states, in our DFT code, 2 runs (96 atoms): 255 to 1,174 s each on 8 vCPUs (AMD EPYC, Intel Xeon).", "r²SCAN single point, with a search for lower electronic states, in our DFT code, 7 runs (128 atoms): 493 to 1,505 s each on 16 vCPUs (AMD EPYC, Intel Xeon).", "PBEsol single point, with a search for lower electronic states, in our DFT code (128 atoms): 356 s on 16 vCPUs (AMD EPYC).", "PBEsol single point, with a search for lower electronic states, in our DFT code, 2 runs (128 atoms): 20 to 27 s each on one H200.", "RPBE single point, with a search for lower electronic states, in our DFT code (128 atoms): 380 s on 16 vCPUs (Intel Xeon).", "RPBE single point, with a search for lower electronic states, in our DFT code, 2 runs (128 atoms): 20 to 31 s each on one H200.", "r²SCAN relaxation in our DFT code, 3 runs (128 to 129 atoms): 304 to 552 s each on 16 vCPUs (Intel Xeon).", "r²SCAN relaxation in our DFT code, 2 runs (128 to 129 atoms): 15 to 17 s each on one H100.", "r²SCAN single point, with a search for lower electronic states, in our DFT code (128 atoms): 62 s on one H200.", "r²SCAN single point, with a search for lower electronic states, in our DFT code, 3 runs (128 to 129 atoms): 73 to 84 s each on one H100.", "PBEsol single point, with a search for lower electronic states, in our DFT code, 2 runs (128 to 129 atoms): 29 to 37 s each on one H100.", "RPBE single point, with a search for lower electronic states, in our DFT code, 2 runs (128 to 129 atoms): 29 to 48 s each on one H100."]}